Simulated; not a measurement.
{"formula": "Ba7In10", "space_group": "R-3m", "property": "plasma frequency and Fermi velocity", "method": {"name": "r²SCAN", "program": "The DFT code and BoltzTraP2 26.3.1", "known_error": "In our tests on 28 metals, its plasma frequencies missed the measured ones by 13% in the median and were mostly too high, most of all in the magnets Fe and FeSn, at 1.7 and 2.6 times the measured."}, "notes": ["BoltzTraP2 interpolated the bands from 765 irreducible k-points. The sums over the Fermi surface are at 300 K, without spin–orbit coupling. The plasma frequency is Drude's, unscreened. All electrons are taken to have one mean free path λ, which isn't calculated. Correlations that make electrons heavier are left out.", "These are the figures of the magnetic order that is given, and can change much with that order."], "caution": "The crystal's structure or ground state is in some doubt; see the notes after the results.", "structure": {"cell": {"a": 6.403, "c": 50.959}, "sites": [["Ba", "3a", 0, 0, 0], ["Ba", "6c", 0, 0, 0.1398], ["Ba", "6c", 0, 0, 0.372], ["Ba", "6c", 0, 0, 0.448], ["In", "6c", 0, 0, 0.2107], ["In", "6c", 0, 0, 0.3031], ["In", "18h", 0.1595, 0.8405, 0.9242]], "relaxed_in": "r²SCAN", "starting_structure": "a guess, made by putting other elements into another crystal's structure, and relaxing or resizing it with learned potentials"}, "values": {"plasma_frequency_eV": 1.65, "rms_fermi_velocity_1e5_m_per_s": 2.97, "resistivity_times_mean_free_path_1e-16_ohm_m2": 58.0, "lowest_plasma_frequency_eV": 1.39, "highest_plasma_frequency_eV": 1.77, "resistivity_times_mean_free_path_along_best_axis_1e-16_ohm_m2": 51.4, "resistivity_times_mean_free_path_along_worst_axis_1e-16_ohm_m2": 78.3, "spin_polarisation_of_current_percent": 21}, "ground_state": {"method": "r²SCAN", "program": "dft", "energy_above_hull_meV_per_atom": 38, "magnetic_order": "ferromagnetic", "kind_of_order_is_decided_in_this_method": false}, "notes_on_the_results": {"notes": ["The plasma frequency is 1.77 eV in the ab plane and 1.39 along c, with a root mean square of 1.65.", "The resistivity times λ is 51.4 × 10⁻¹⁶ Ω m² in the ab plane and 78.3 along c, with a harmonic mean of 58.0.", "The mean plasma frequency is 1.28 eV for the majority spin and 1.04 eV for the minority spin, which add in squares. In these sums the two spins have 0.26 and 0.16 states per eV and atom, with root-mean-square velocities of 2.94 and 3.02 × 10⁵ m/s. With one relaxation time, the current's spin polarisation is 21%, in favour of the majority spin.", "The remaining notes are on the crystal's structure and ground state.", "DFT often gives a metal weak moments that the real one lacks, so this one's may not be real."]}, "run_times": {"this_property": ["r²SCAN single point with band energies, 9 runs (17 atoms, 169 k-points, spin-polarised): from 25 s (bands at 20 k-points) to 4.8 min (bands at 320 k-points) on 16 vCPUs (AMD EPYC), summing to 22 min.", "BoltzTraP2, band interpolation and Boltzmann transport, 5 runs (17 atoms, 16 bands): from 3 s (20 irreducible k-points) to 8 s (765 irreducible k-points) on 4 vCPUs (AMD EPYC), summing to 21 s.", "Together these used 5.9 vCPU-hours."]}}